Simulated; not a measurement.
{"formula": "Ba4GdPt3O12", "space_group": "C2/m", "property": "orbital make-up of the electronic states", "method": {"name": "r²SCAN, with Löwdin's projections of the states", "program": "our DFT code", "known_error": "In our tests on 61 crystals, our DFT code and VASP agreed within 0.05 eV on a centre and 1 point on a share nine times in ten, but another choice of orbitals often changes a share by 10 to 60% of itself, and typically moves a centre by 0.1 eV, or by 0.3 for an early metal's d and 0.7 for a metal's p."}, "notes": ["Our DFT code projects the states on free atoms' orbitals, made orthogonal by Löwdin's method, and our own script averages over energy, so counts and shares are approximate.", "A shell's centre is the mean energy of the middle 80% of its filled states, over all its element's atoms, and its marks are the means around their 10% and 90% points. Its count includes its share of the bonds, so a formally empty shell has one too.", "What a shell has below the lowest energy that is counted, as in the 2s bands of N, O and F, is left out, so its count can be short.", "r²SCAN puts Gd's filled 4f states about 3 eV too high, and its empty ones too low.", "Energies are from the Fermi level, and states are counted down to −12 eV, or −17 for Ba 5p. A shell may have gaps between its marks, so its centre is a mean and needn't be a level. Weight in a distant band can pull a mark far out, and the centre too.", "Densities of states are of both spins, and are converged to about 5%, except beside narrow peaks and in dips. Those at the Fermi level are averaged over about 0.1 eV, so beside a steep edge they take in its tail.", "The rest of the states lies in shells that aren't named, such as most elements' outer s, or in no orbital, as between the atoms. Most metals' empty p shells aren't projected on, so their neighbours' counts and shares take in part of that weight.", "The empty d shell of Ba is projected on for the shares, and not for the counts.", "The d shells of Ba and Gd are wide enough to take in part of the neighbours' states, so their weight in the filled states and at the Fermi level can be too high.", "These states are calculated without spin–orbit coupling, which would split Ba 5p, Gd 4f and Pt 5d.", "The remaining notes are on the crystal's structure and ground state.", "Without a U, r²SCAN can turn an insulating oxide or halide with moments into a metal.", "r²SCAN can choose the wrong magnetic order in a metal."], "caution": "The crystal's structure or ground state is in some doubt; see the notes after the results.", "structure": {"cell": {"a": 10.203, "b": 5.863, "c": 11.129, "beta": 113.54}, "sites": [["Ba", "4i", 0.1313, 0, 0.3737], ["Ba", "4i", 0.2739, 0, 0.8618], ["Gd", "2a", 0, 0, 0], ["Pt", "2d", 0, 0.5, 0.5], ["Pt", "4i", 0.4334, 0, 0.235], ["O", "4i", 0.2396, 0, 0.095], ["O", "4i", 0.376, 0, 0.6038], ["O", "8j", 0.0066, 0.2593, 0.8561], ["O", "8j", 0.1119, 0.2778, 0.6451]], "relaxed_in": "r²SCAN", "starting_structure": "a guess, made by putting other elements into another crystal's structure, and relaxing or resizing it with learned potentials"}, "values": {"filled_shells": {"Ba 5p": {"electrons_per_atom": 5.9, "centre_eV": -11.61, "lower_mark_eV": -11.9, "upper_mark_eV": -10.8}, "Gd 5d": {"electrons_per_atom": 1.4, "centre_eV": -3.22, "lower_mark_eV": -7.3, "upper_mark_eV": -1.0}, "Gd 4f": {"electrons_per_atom": 7.1, "centre_eV": -2.46, "lower_mark_eV": -3.0, "upper_mark_eV": -1.7}, "Pt 5d": {"electrons_per_atom": 7.6, "centre_eV": -4.04, "lower_mark_eV": -6.4, "upper_mark_eV": -0.4}, "O 2p": {"electrons_per_atom": 5.0, "centre_eV": -2.99, "lower_mark_eV": -6.0, "upper_mark_eV": -0.8}}, "states_at_the_fermi_level_per_eV_per_atom": 0.38, "mean_states_per_eV_per_atom_in_ranges_from_the_fermi_level": {"−1.5 to 0 eV": 0.68, "−0.3 to 0 eV": 0.85, "0 to 0.3 eV": 0.16, "0 to 1.5 eV": 0.033}, "shares_at_the_fermi_level_percent": {"O 2p": 55, "Pt 5d": 38, "Ba 5d": 3, "Gd 4f": 1, "the rest": 2}, "states_at_the_fermi_level_per_eV_per_atom_of_its_element": {"Ba 5d": 0.057, "Gd 5d": 0.02, "Gd 4f": 0.071, "Pt 5d": 0.97, "O 2p": 0.35}}, "ground_state": {"method": "r²SCAN", "program": "our DFT code", "energy_above_hull_meV_per_atom": 7, "magnetic_order": "ferromagnetic"}, "notes_on_the_results": {"notes": ["Within 1.5 eV of the Fermi level the density of states, per eV and atom and averaged over about 0.1 eV, is highest (0.98) at −0.20 eV. It stays above half of that from −0.58 to −0.03 eV. Within 1.5 eV of the Fermi level it is lowest (0.000) at +1.35 eV.", "The remaining notes are on the crystal's structure and ground state.", "The ground state's Fermi level lies about 0.2 eV below a gap of about 2.3 eV, with 1 hole between them for every 20 atoms. A functional without exact exchange, or a high symmetry, can spread out a carrier that the real crystal traps."]}, "run_times": {"this_property": ["Our DFT code, r²SCAN single point with density of states, 2 runs (20 atoms, 7×7×7 k-mesh, 14×14×14 k-mesh for the density of states, spin-polarised): 10 to 13 min each on 16 vCPUs (Intel Xeon).", "Of these, the runs added for the analysis of the shells (methods run: r²SCAN) used 2.8 vCPU-hours.", "Of these, the runs added for the analysis of the Fermi level (methods run: r²SCAN) used 3.4 vCPU-hours.", "A calculation may also rest on runs that weren't added for it."]}}